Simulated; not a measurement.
{"material": "P3₁21 Te(10-10) on I-42d ZnGeAs₂(100)", "family": "junctions of semiconductors and insulators", "design": {"substrate": "ZnGeAs2", "film": "Te", "fit": 1}, "method": "One abrupt interface between two stoichiometric slabs in vacuum, at 0 K, with the film strained to the substrate. Indices are on the axes of each space group's standard setting. Each crystal was relaxed beforehand in r²SCAN+rVV10 in VASP. The learned potential PET-MAD ranked its faces and endings, and with D3 chose the arrangement, and but for magnetic metals and some other magnets set the film's thinning and inner displacements and each slab's far face, which DFT holds as they are. r²SCAN+rVV10 in our DFT code (PAW, 480 eV, dipole correction) relaxed up to 6 Å on each side of the interface, and the same atoms of each slab alone, for up to three pairs of endings. The values are those of the pair with the highest work of separation less the cost of its two cuts, which is the potential's less what the bare slabs gain in DFT. Band edges are those of the unstrained bulk crystals in HSE06, plus any spin–orbit shift from r²SCAN in VASP, lined up by the atoms' potentials in each slab's middle, and followed to the interface along any field there.", "check_against_measurements": {"summary": "The valence offsets were compared with published measurements on 103 pairs, whatever face was measured, and the conduction offsets on 40, many of them derived from measured gaps. They were 0.91 and 0.93 eV off (root mean square). Half of the valence offsets were within 0.38 eV, but 19 missed by over 1 eV, and the worst by 3.9 eV. Sorted afterwards, those with a face that is said to be made neutral by a partly filled plane, or with a warning of a field, did no better than predicting no change, and those with a gap of over 6 eV were about 1.2 eV off. The work and the dipole are unchecked. About a fifth of the library was added after this comparison: most of its magnets, ordered alloys and semimetals, every crystal of over 24 atoms, and those with Pr, Nd or a noble gas.", "properties": {"valence offset": {"bar": "missed, with a mean error in a change of 0.92 eV, against a bar of 0.35 and 1.76 for predicting no change", "least_change_taken_as_resolved": "0.95 eV"}, "conduction offset": {"bar": "missed, with a mean error in a change of 0.70 eV, against a bar of 0.35 and 1.42 for predicting no change", "least_change_taken_as_resolved": "0.95 eV"}}}, "warnings": ["Nothing tests how far the two crystals would react in time, or whether this interface could be grown. Other faces, endings or oxygen contents can give very different values."], "caution": "Some of these results are doubtful; see the notes after them.", "substrate": {"formula": "ZnGeAs2", "space_group": "I-42d", "lattice_lengths_A": [5.655, 5.655, 11.166], "face": "(100)", "cells_in_the_ending": 1, "outer_planes_before_relaxing": "ZnGe, As₄ at 1.4 Å, Zn₂Ge₂ at 2.8 Å (the cut goes through a plane of Zn₂Ge₂, and leaves it partly filled, with ZnGe)", "on_the_relaxed_bare_face": "each element's outermost atom lies at a depth of 0.0 Å for Ge, 1.3 Å for Zn and 1.5 Å for As", "hse06_gap_eV": 1.02, "r2scan_rvv10_gap_without_spin_orbit_coupling_eV": 0.65, "spin_orbit_coupling_included": true, "bare_ionisation_energy_eV": 4.58, "bare_electron_affinity_eV": 3.56}, "film": {"formula": "Te", "space_group": "P3_121", "lattice_lengths_A": [4.467, 4.467, 5.95], "face": "(10-10)", "cells_in_the_ending": 1, "outer_planes_before_relaxing": "Te, Te at 1.0 Å, Te at 2.1 Å", "note": "The lattice lengths are the unstrained crystal's, and the bare levels the strained film's.", "hse06_gap_eV": 0.41, "r2scan_rvv10_gap_without_spin_orbit_coupling_eV": 0.34, "spin_orbit_coupling_included": true, "bare_ionisation_energy_eV": 4.62, "bare_electron_affinity_eV": 4.21}, "fit": "5 cells of Te(10-10) on 2 of ZnGeAs₂(100), with [0001] along [010], in 126.3 Å² and 218 atoms; the film is strained by +0.0% and −5.0% in the plane and +4.3% along its normal", "values": {"valence_offset_eV": -0.07, "conduction_offset_eV": -0.68, "work_of_separation_J_per_m2": 0.62, "shortest_distance_across_A": 2.58, "interface_dipole_eV": -0.03, "alignment": "between types I and II, as the two valence edges are nearly level"}, "standard_errors": {}, "definitions": {"valence_offset_eV": "The film's valence edge less the substrate's.", "conduction_offset_eV": "The film's conduction edge less the substrate's.", "work_of_separation_J_per_m2": "The energy to part the interface into two relaxed slabs, with the film still strained.", "shortest_distance_across_A": "The shortest distance between an atom of the substrate and one of the film.", "interface_dipole_eV": "How far joining raises the film's levels against the substrate's, from where a common vacuum level puts them."}, "search": ["the learned potential PET-MAD, with D3's dispersion, relaxed 64 placings of 2 pairs of endings, and has a work of separation of 0.67 J/m² for this one", "ZnGeAs₂ ends, before relaxing and in one cell of its face, in ZnGe, As₄ at 1.4 Å, Zn₂Ge₂ at 2.8 Å (the cut goes through a plane of Zn₂Ge₂, and leaves it partly filled, with ZnGe)", "Te ends, before relaxing and in one cell of its face, in Te, Te at 1.0 Å, Te at 2.1 Å", "Te is chiral, and the search may have laid it in either hand"], "other_endings": ["in the same DFT with ZnGeAs₂ ending in As₂, Zn₂Ge₂ at 1.4 Å, As₄ at 2.8 Å (the cut goes through a plane of As₄, and leaves it partly filled, with As₂), which ranks 0.21 J/m² behind: valence offset +0.08 eV, conduction offset −0.53 eV, dipole −0.32 eV and work of separation 0.33 J/m², with a bare ionisation energy of 5.02 eV for ZnGeAs₂ and Te–Zn nearest across (its joined cell's furthest atom, of Te, moved 2.09 Å; less sure, for next to no gap in the joined cell and a rearranged joined cell)"], "bonding": "shortest distance across 2.58 Å (Te–Ge, the film's atom first); contacts within 1.17 times their covalent radii and 0.7 Å of both atoms' shortest: Te–Ge 3.2 per nm² at 2.58–2.82 Å, Te–As 3.2 per nm² at 2.64–2.76 Å, Te–Zn 3.2 per nm² at 2.69–2.85 Å", "structure": {"cell_A": [[5.655, 0.0, 0.0], [0.0, 22.332, 0.0], [0.0, 0.0, 60.48]], "symbols": "Zn Ge As As As As Zn Zn Ge Ge As As As As Zn Zn Ge Ge As As As As Zn Zn Ge Ge As As As As Zn Zn Ge Ge As As As As Zn Zn Ge Ge As As As As Zn Zn Ge Ge As As As As Zn Zn Ge Ge As As As As Zn Ge Zn Ge As As As As Zn Zn Ge Ge As As As As Zn Zn Ge Ge As As As As Zn Zn Ge Ge As As As As Zn Zn Ge Ge As As As As Zn Zn Ge Ge As As As As Zn Zn Ge Ge As As As As Zn Zn Ge Ge As As As As Zn Ge Te Te Te Te Te Te Te Te Te Te Te Te Te Te Te Te Te Te Te Te Te Te Te Te Te Te Te Te Te Te Te Te Te Te Te Te Te Te Te Te Te Te Te Te Te Te Te Te Te Te Te Te Te Te Te Te Te Te Te Te Te Te Te Te Te Te Te Te Te Te Te Te Te Te Te Te Te Te Te Te Te Te Te Te Te Te Te Te Te Te", "substrate_atoms": 128, "positions_from_the_learned_potential_A": [[0.01, 0.01, 8.25], [5.21, 6.12, 6.74], [4.84, 4.76, 8.66], [1.71, 1.56, 8.38], [0.98, 6.55, 8.7], [4.01, 9.55, 8.54], [2.91, 5.55, 10.01], [0.16, 2.69, 9.92], [2.76, 0.02, 9.96], [5.58, 8.37, 10.04], [1.4, 9.75, 11.43], [4.2, 6.99, 11.49], [4.24, 1.41, 11.37], [1.44, 4.17, 11.42], [0.0, 0.0, 12.83], [2.83, 8.37, 12.83], [0.0, 5.58, 12.83], [2.83, 2.79, 12.83], [4.24, 4.19, 14.24], [1.42, 1.4, 14.25], [1.41, 6.98, 14.25], [4.24, 9.77, 14.25], [2.83, 5.58, 15.66], [5.66, 2.79, 15.66], [2.83, 0.0, 15.66], [0.0, 8.37, 15.66], [1.41, 9.77, 17.07], [4.24, 6.98, 17.07], [4.24, 1.4, 17.07], [1.41, 4.19, 17.08], [0.0, 0.0, 18.49], [2.83, 8.37, 18.49], [5.66, 5.58, 18.49], [2.83, 2.79, 18.49], [4.24, 4.19, 19.9], [1.42, 1.4, 19.9], [1.41, 6.98, 19.9], [4.24, 9.77, 19.91], [2.83, 5.58, 21.32], [0.0, 2.79, 21.32], [2.83, 0.0, 21.32], [0.0, 8.37, 21.32], [1.41, 9.77, 22.73], [4.24, 6.98, 22.73], [4.24, 1.4, 22.73], [1.41, 4.19, 22.73], [0.0, 0.01, 24.18], [2.82, 8.35, 24.13], [0.02, 5.59, 24.15], [2.8, 2.78, 24.16], [4.27, 4.15, 25.53], [1.38, 1.43, 25.63], [1.44, 6.97, 25.58], [4.26, 9.76, 25.46], [2.92, 5.56, 26.95], [5.54, 2.79, 27.11], [2.8, 22.32, 27.01], [0.05, 8.5, 26.92], [1.33, 9.92, 28.42], [4.31, 7.06, 28.27], [4.2, 1.3, 28.53], [1.47, 4.22, 28.4], [2.5, 8.07, 29.56], [2.58, 2.59, 29.84], [0.01, 11.17, 8.25], [5.21, 17.29, 6.74], [4.84, 15.93, 8.66], [1.71, 12.72, 8.38], [0.98, 17.72, 8.7], [4.01, 20.71, 8.54], [2.91, 16.72, 10.01], [0.16, 13.86, 9.92], [2.76, 11.18, 9.96], [5.58, 19.54, 10.04], [1.4, 20.91, 11.43], [4.2, 18.15, 11.49], [4.24, 12.58, 11.37], [1.44, 15.33, 11.42], [0.0, 11.17, 12.83], [2.83, 19.54, 12.83], [0.0, 16.75, 12.83], [2.83, 13.96, 12.83], [4.24, 15.35, 14.24], [1.42, 12.56, 14.25], [1.41, 18.14, 14.25], [4.24, 20.94, 14.25], [2.83, 16.75, 15.66], [5.66, 13.96, 15.66], [2.83, 11.17, 15.66], [0.0, 19.54, 15.66], [1.41, 20.94, 17.07], [4.24, 18.14, 17.07], [4.24, 12.56, 17.07], [1.41, 15.35, 17.08], [0.0, 11.17, 18.49], [2.83, 19.54, 18.49], [5.66, 16.75, 18.49], [2.83, 13.96, 18.49], [4.24, 15.35, 19.9], [1.42, 12.56, 19.9], [1.41, 18.14, 19.9], [4.24, 20.94, 19.91], [2.83, 16.75, 21.32], [0.0, 13.96, 21.32], [2.83, 11.17, 21.32], [0.0, 19.54, 21.32], [1.41, 20.94, 22.73], [4.24, 18.14, 22.73], [4.24, 12.56, 22.73], [1.41, 15.35, 22.73], [0.0, 11.16, 24.11], [2.83, 19.56, 24.15], [5.62, 16.72, 24.15], [2.83, 13.96, 24.14], [4.21, 15.34, 25.61], [1.49, 12.47, 25.48], [1.32, 18.19, 25.51], [4.23, 20.93, 25.59], [2.72, 16.85, 26.92], [5.62, 13.72, 26.83], [2.89, 11.1, 26.96], [5.63, 19.55, 27.05], [1.27, 21.08, 28.44], [4.01, 18.23, 28.48], [4.46, 12.28, 28.38], [1.34, 15.25, 28.16], [2.74, 19.86, 29.98], [3.19, 14.12, 29.3], [1.35, 7.22, 53.74], [3.29, 5.47, 52.76], [5.18, 7.26, 51.61], [1.58, 5.04, 49.61], [3.5, 7.71, 48.54], [5.39, 5.07, 47.47], [1.62, 7.3, 45.57], [3.5, 5.48, 44.5], [5.39, 7.31, 43.43], [1.62, 5.07, 41.54], [3.5, 7.71, 40.47], [5.39, 5.07, 39.4], [1.62, 7.3, 37.51], [3.5, 5.48, 36.44], [5.41, 7.22, 35.36], [1.79, 5.09, 32.83], [3.44, 7.89, 32.16], [0.5, 6.14, 29.97], [1.35, 11.68, 53.74], [3.29, 9.94, 52.76], [5.18, 11.73, 51.61], [1.58, 9.51, 49.61], [3.5, 12.18, 48.54], [5.39, 9.54, 47.47], [1.62, 11.77, 45.57], [3.5, 9.95, 44.5], [5.39, 11.77, 43.43], [1.62, 9.53, 41.54], [3.5, 12.18, 40.47], [5.39, 9.54, 39.4], [1.62, 11.77, 37.51], [3.5, 9.95, 36.44], [5.43, 11.76, 35.33], [1.55, 9.63, 33.49], [2.78, 12.73, 31.43], [5.33, 9.94, 31.51], [1.35, 16.15, 53.74], [3.29, 14.4, 52.76], [5.18, 16.2, 51.61], [1.58, 13.98, 49.61], [3.5, 16.65, 48.54], [5.39, 14.01, 47.47], [1.62, 16.23, 45.57], [3.5, 14.41, 44.5], [5.39, 16.24, 43.43], [1.62, 14.0, 41.54], [3.5, 16.65, 40.47], [5.39, 14.01, 39.4], [1.62, 16.23, 37.51], [3.5, 14.41, 36.44], [5.35, 16.26, 35.4], [1.03, 14.29, 32.88], [3.09, 16.21, 32.83], [5.1, 16.09, 29.83], [1.35, 20.61, 53.74], [3.29, 18.87, 52.76], [5.18, 20.66, 51.61], [1.58, 18.44, 49.61], [3.5, 21.11, 48.54], [5.39, 18.47, 47.47], [1.62, 20.7, 45.57], [3.5, 18.88, 44.5], [5.39, 20.71, 43.43], [1.62, 18.47, 41.54], [3.5, 21.11, 40.47], [5.39, 18.47, 39.4], [1.62, 20.7, 37.51], [3.5, 18.88, 36.44], [5.45, 20.72, 35.25], [1.72, 18.49, 33.7], [4.05, 21.07, 31.95], [0.59, 18.89, 31.22], [1.35, 2.75, 53.74], [3.29, 1.0, 52.76], [5.18, 2.8, 51.61], [1.58, 0.58, 49.61], [3.5, 3.25, 48.54], [5.39, 0.61, 47.47], [1.62, 2.83, 45.57], [3.5, 1.01, 44.5], [5.39, 2.84, 43.43], [1.62, 0.6, 41.54], [3.5, 3.25, 40.47], [5.39, 0.61, 39.4], [1.62, 2.83, 37.51], [3.5, 1.01, 36.44], [5.44, 2.77, 35.34], [2.08, 0.41, 33.15], [3.9, 3.68, 31.81], [0.64, 1.09, 30.9]], "relaxed_positions_A": [[0.01, 0.01, 8.25], [5.21, 6.12, 6.74], [4.84, 4.76, 8.66], [1.71, 1.56, 8.38], [0.98, 6.55, 8.7], [4.01, 9.55, 8.54], [2.91, 5.55, 10.01], [0.16, 2.69, 9.92], [2.76, 0.02, 9.96], [5.58, 8.37, 10.04], [1.4, 9.75, 11.43], [4.2, 6.99, 11.49], [4.24, 1.41, 11.37], [1.44, 4.17, 11.42], [0.0, 0.0, 12.83], [2.83, 8.37, 12.83], [0.0, 5.58, 12.83], [2.83, 2.79, 12.83], [4.24, 4.19, 14.24], [1.42, 1.4, 14.25], [1.41, 6.98, 14.25], [4.24, 9.77, 14.25], [2.83, 5.58, 15.66], [5.66, 2.79, 15.66], [2.83, 0.0, 15.66], [0.0, 8.37, 15.66], [1.41, 9.77, 17.07], [4.24, 6.98, 17.07], [4.24, 1.4, 17.07], [1.41, 4.19, 17.08], [0.0, 0.0, 18.49], [2.83, 8.37, 18.49], [5.66, 5.58, 18.49], [2.83, 2.79, 18.49], [4.24, 4.19, 19.9], [1.42, 1.4, 19.9], [1.41, 6.98, 19.9], [4.24, 9.77, 19.91], [2.83, 5.58, 21.32], [0.0, 2.79, 21.32], [2.83, 0.0, 21.32], [0.0, 8.37, 21.32], [1.41, 9.77, 22.73], [4.24, 6.98, 22.73], [4.24, 1.4, 22.73], [1.41, 4.19, 22.73], [0.0, 0.01, 24.18], [2.81, 8.35, 24.13], [0.02, 5.59, 24.15], [2.81, 2.78, 24.15], [4.27, 4.16, 25.53], [1.39, 1.43, 25.62], [1.43, 6.98, 25.59], [4.25, 9.76, 25.47], [2.91, 5.56, 26.94], [5.54, 2.78, 27.09], [2.81, 22.32, 27.0], [0.04, 8.5, 26.93], [1.31, 9.95, 28.43], [4.29, 7.07, 28.29], [4.2, 1.31, 28.52], [1.45, 4.23, 28.38], [2.47, 8.1, 29.56], [2.53, 2.58, 29.81], [0.01, 11.17, 8.25], [5.21, 17.29, 6.74], [4.84, 15.93, 8.66], [1.71, 12.72, 8.38], [0.98, 17.72, 8.7], [4.01, 20.71, 8.54], [2.91, 16.72, 10.01], [0.16, 13.86, 9.92], [2.76, 11.18, 9.96], [5.58, 19.54, 10.04], [1.4, 20.91, 11.43], [4.2, 18.15, 11.49], [4.24, 12.58, 11.37], [1.44, 15.33, 11.42], [0.0, 11.17, 12.83], [2.83, 19.54, 12.83], [0.0, 16.75, 12.83], [2.83, 13.96, 12.83], [4.24, 15.35, 14.24], [1.42, 12.56, 14.25], [1.41, 18.14, 14.25], [4.24, 20.94, 14.25], [2.83, 16.75, 15.66], [5.66, 13.96, 15.66], [2.83, 11.17, 15.66], [0.0, 19.54, 15.66], [1.41, 20.94, 17.07], [4.24, 18.14, 17.07], [4.24, 12.56, 17.07], [1.41, 15.35, 17.08], [0.0, 11.17, 18.49], [2.83, 19.54, 18.49], [5.66, 16.75, 18.49], [2.83, 13.96, 18.49], [4.24, 15.35, 19.9], [1.42, 12.56, 19.9], [1.41, 18.14, 19.9], [4.24, 20.94, 19.91], [2.83, 16.75, 21.32], [0.0, 13.96, 21.32], [2.83, 11.17, 21.32], [0.0, 19.54, 21.32], [1.41, 20.94, 22.73], [4.24, 18.14, 22.73], [4.24, 12.56, 22.73], [1.41, 15.35, 22.73], [0.0, 11.16, 24.11], [2.83, 19.56, 24.15], [5.62, 16.72, 24.15], [2.83, 13.96, 24.14], [4.21, 15.34, 25.61], [1.51, 12.47, 25.48], [1.32, 18.19, 25.52], [4.23, 20.92, 25.59], [2.73, 16.85, 26.91], [5.62, 13.71, 26.82], [2.9, 11.1, 26.97], [5.63, 19.54, 27.06], [1.27, 21.09, 28.43], [4.0, 18.24, 28.49], [4.46, 12.28, 28.4], [1.33, 15.25, 28.15], [2.72, 19.87, 29.98], [3.16, 14.12, 29.3], [1.44, 7.29, 53.69], [3.38, 5.54, 52.71], [5.28, 7.34, 51.56], [1.67, 5.12, 49.55], [3.59, 7.78, 48.49], [5.49, 5.14, 47.41], [1.71, 7.37, 45.52], [3.59, 5.55, 44.45], [5.49, 7.38, 43.38], [1.71, 5.14, 41.49], [3.59, 7.78, 40.42], [5.49, 5.14, 39.35], [1.71, 7.37, 37.46], [3.59, 5.55, 36.39], [5.5, 7.31, 35.32], [1.78, 5.0, 32.94], [3.45, 7.9, 32.17], [0.45, 6.12, 29.95], [1.44, 11.75, 53.69], [3.38, 10.01, 52.71], [5.28, 11.8, 51.56], [1.67, 9.58, 49.55], [3.59, 12.25, 48.49], [5.49, 9.61, 47.41], [1.71, 11.84, 45.52], [3.59, 10.02, 44.45], [5.49, 11.84, 43.38], [1.71, 9.6, 41.49], [3.59, 12.25, 40.42], [5.49, 9.61, 39.35], [1.71, 11.84, 37.46], [3.59, 10.02, 36.39], [5.51, 11.86, 35.31], [1.6, 9.65, 33.49], [2.74, 12.74, 31.44], [5.35, 9.94, 31.53], [1.44, 16.22, 53.69], [3.38, 14.47, 52.71], [5.28, 16.27, 51.56], [1.67, 14.05, 49.55], [3.59, 16.72, 48.49], [5.49, 14.08, 47.41], [1.71, 16.3, 45.52], [3.59, 14.48, 44.45], [5.49, 16.31, 43.38], [1.71, 14.07, 41.49], [3.59, 16.72, 40.42], [5.49, 14.08, 39.35], [1.71, 16.3, 37.46], [3.59, 14.48, 36.39], [5.46, 16.37, 35.35], [1.1, 14.33, 33.02], [3.15, 16.25, 32.82], [5.1, 16.09, 29.82], [1.44, 20.68, 53.69], [3.38, 18.94, 52.71], [5.28, 20.73, 51.56], [1.67, 18.51, 49.55], [3.59, 21.18, 48.49], [5.49, 18.54, 47.41], [1.71, 20.77, 45.52], [3.59, 18.95, 44.45], [5.49, 20.78, 43.38], [1.71, 18.54, 41.49], [3.59, 21.18, 40.42], [5.49, 18.54, 39.35], [1.71, 20.77, 37.46], [3.59, 18.95, 36.39], [5.56, 20.81, 35.22], [1.82, 18.52, 33.7], [4.02, 21.1, 32.01], [0.56, 18.92, 31.27], [1.44, 2.82, 53.69], [3.38, 1.07, 52.71], [5.28, 2.87, 51.56], [1.67, 0.65, 49.55], [3.59, 3.32, 48.49], [5.49, 0.68, 47.41], [1.71, 2.91, 45.52], [3.59, 1.08, 44.45], [5.49, 2.91, 43.38], [1.71, 0.67, 41.49], [3.59, 3.32, 40.42], [5.49, 0.68, 39.35], [1.71, 2.91, 37.46], [3.59, 1.08, 36.39], [5.56, 2.88, 35.27], [2.07, 0.48, 33.17], [3.85, 3.55, 31.88], [0.57, 1.03, 30.84]], "largest_force_eV_per_A": 0.035}, "notes_on_the_results": {"known_limit": "Our DFT code often warns that a k-mesh, which is shifted off Γ, lacks the crystal's symmetry. For 107 bulk crystals with that warning, the HSE06 gaps were within 0.1 eV of VASP's. Its effect on the slabs is untested. ", "warnings": ["ZnGeAs₂'s bare levels, and so the dipole, are those of its partly filled plane, and may be far from a real surface's. So may the line-up, where the crystals hardly bond.", "The joined cell has next to no gap in r²SCAN, so the offsets depend on how the states there are filled.", "The joined cell has rearranged, moving an atom of Te in Te by 2.5 Å, and another search could end elsewhere.", "The crystals have begun to react or mix, and the values include that. These atoms have lost at least half of their shortest bonds to their own crystal, and are bonded to the other: 1 Te of Te (from Te to As) and 1 Te of Te (from Te to Ge)."]}, "run_times": ["structure search with the learned potential PET-MAD and D3 (218 atoms): 716 s on 16 vCPUs (AMD EPYC).", "r²SCAN+rVV10 potentials and edges of a bulk crystal in our DFT code, 2 runs (3 to 8 atoms): 4 to 7 s each on 16 vCPUs (AMD EPYC, Intel Xeon).", "HSE06 band edges of a bulk crystal in our DFT code, 2 runs (3 to 8 atoms): 7 to 28 s each on 16 vCPUs (AMD EPYC, Intel Xeon).", "r²SCAN+rVV10 relaxation of a slab in our DFT code, 2 runs (218 atoms): 701 to 968 s each on 60 vCPUs (AMD EPYC, Intel Xeon).", "r²SCAN+rVV10 single point of a slab in our DFT code, 2 runs (218 atoms): 261 to 273 s each on 60 vCPUs (AMD EPYC, Intel Xeon).", "r²SCAN+rVV10 relaxation of a slab in our DFT code, 3 runs (90 to 128 atoms): 141 to 625 s each on 16 vCPUs (AMD EPYC, Intel Xeon).", "r²SCAN+rVV10 single point of a slab in our DFT code, 3 runs (90 to 128 atoms): 76 to 211 s each on 16 vCPUs (AMD EPYC)."]}